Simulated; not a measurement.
{"property": "energy of a planar fault in a random alloy", "host": "W", "host_structure": "bcc", "alloy": "W(1−x)V(x) at x = 0.5", "fault": "midpoint of the slip by 1/2[1 -1 1] on (1 1 0)", "series": ["The midpoint of the slip by 1/2[1 -1 1] on (1 1 0) in bcc W(1−x)V(x)"], "definition": "The energy is the excess over the same cell before it slips, for each unit of area. The midpoint lies at or near the top of the slip's barrier. It's the mean over six planes, each slipped in turn, with no atoms changing places, and so with no segregation. The alloy is taken as random, in the host's structure, and needn't be stable so.", "method": "r²SCAN, with plane waves and PAW, in a leaning periodic cell of 72 atoms with no vacuum, and one fault in its 13 Å. The cell is a special quasirandom one of our own making, with as many guests in each plane, annealed so that their pairs, and the changes in those on slipping, are near a random alloy's. Its volume and atoms were relaxed. After each slip the atoms and the cell's height relaxed again, with each atomic plane's centre held sideways. The plane waves faded out smoothly about a cutoff of 390 eV, with Gaussian smearing of 0.2 eV, and energies are taken to zero width. It was relaxed on 3×3×2 k-points, and its energy is on 6×5×4. The DFT code's search for lower electronic states ran on each final structure, on the coarser mesh, and included magnetic ones. PBEsol and RPBE repeated every slip as single points on r²SCAN's structures, at 360 and 360 eV. The structures were scaled by 0.995 for PBEsol and 1.009 for RPBE, which brings the pure host to that functional's own volume. There is no spin–orbit coupling, and no vibration or temperature. r²SCAN took 3 such cells, from different seeds, and the energy is their mean. The other methods took the first alone, and add r²SCAN's change from that to the mean. The details below are the first's.", "known_errors": "The energy of slip hasn't been checked against measurements. Denser k-meshes moved three metallic alloys' energies by about 2 mJ/m² or less, which is up to a third of a small one. Six pure metals in this short cell were within 3 mJ/m² of their own records, which is 16% for Ag. Dilute cells from different seeds can be alike, and then understate the error. ", "fault_energy_mJ_per_m2": {"r2SCAN": 1334, "PBEsol": 1361, "RPBE": 1219}, "agreement": "The methods agree on the sign. They span 142, or 11% of their mean size.", "by_cell_r2SCAN_mJ_per_m2": [1331, 1334, 1336], "by_slip_mJ_per_m2": {"r2SCAN": [1319, 1319, 1325, 1355, 1341, 1327], "PBEsol": [1343, 1344, 1351, 1387, 1372, 1353], "RPBE": [1205, 1206, 1212, 1236, 1225, 1213]}, "standard_deviation_of_single_slips_r2SCAN_mJ_per_m2": 14.3, "at_the_fault_r2SCAN": {"on_the_coarser_mesh_mJ_per_m2": 1353, "expansion_along_the_normal_ang": 0.17, "bonds_across_a_plane": {"V–V": {"count": 6.0, "mean_ang": 2.669}, "V–W": {"count": 12.0, "mean_ang": 2.681}, "W–W": {"count": 6.0, "mean_ang": 2.714}}}, "before_the_slip_r2SCAN": {"a_ang": 3.078, "a_over_the_host's": 0.9714, "bonds_in_the_cell": {"V–V": {"count": 71.0, "mean_ang": 2.655}, "V–W": {"count": 146.0, "mean_ang": 2.659}, "W–W": {"count": 71.0, "mean_ang": 2.691}}, "mean_bader_charges_e": {"V": 0.57, "W": -0.58}, "cell_ang": [[7.109, -5.027, 0.0], [1.777, 10.054, 0.0], [0.0, 0.0, 13.061]], "atoms_ang": ["V 0.905 1.256 1.082", "V 7.124 -1.271 1.076", "V 3.522 1.242 1.087", "W 2.615 3.742 1.115", "W 6.221 1.211 1.080", "W 5.303 3.745 1.112", "V 1.763 6.258 1.096", "W 8.024 3.784 1.089", "W 4.418 6.288 1.096", "W 1.778 -1.216 1.076", "V 5.355 -3.766 1.086", "V 4.443 -1.238 1.078", "V 0.019 0.018 3.261", "W 6.257 -2.518 3.222", "V 2.670 0.043 3.243", "V 1.799 2.506 3.247", "W 5.324 0.018 3.255", "V 4.417 2.498 3.288", "V 0.905 5.027 3.268", "W 7.106 2.499 3.305", "V 3.535 5.013 3.288", "W 2.653 7.533 3.285", "W 6.216 5.018 3.287", "W 3.553 -2.502 3.260", "W 0.919 1.260 5.433", "W 7.140 -1.230 5.445", "V 3.563 1.289 5.432", "W 2.706 3.786 5.423", "V 6.218 1.276 5.440", "V 5.322 3.775 5.447", "V 1.793 6.282 5.445", "V 7.983 3.760 5.449", "V 4.437 6.270 5.452", "W 1.776 -1.243 5.436", "W 5.330 -3.787 5.463", "W 4.446 -1.216 5.458", "W 0.008 0.010 7.630", "V 6.239 -2.500 7.627", "V 2.681 0.029 7.633", "V 1.800 2.520 7.635", "V 5.328 0.007 7.618", "W 4.419 2.506 7.595", "W 0.906 5.017 7.633", "W 7.103 2.520 7.593", "V 3.551 5.020 7.602", "W 2.666 7.537 7.622", "V 6.218 5.031 7.603", "W 3.560 -2.508 7.617", "W 0.926 1.259 9.810", "V 7.142 -1.255 9.804", "V 3.529 1.240 9.796", "V 2.636 3.758 9.789", "W 6.228 1.219 9.793", "W 5.313 3.762 9.770", "V 1.778 6.278 9.793", "V 8.016 3.762 9.793", "W 4.400 6.286 9.782", "V 1.756 -1.245 9.816", "W 5.357 -3.767 9.782", "W 4.441 -1.220 9.791", "V 0.035 0.001 11.964", "W 6.256 -2.499 12.002", "V 2.640 0.005 11.978", "V 1.759 2.489 11.978", "V 5.333 -0.022 11.980", "W 4.398 2.456 11.964", "V 0.891 5.011 11.963", "W 7.145 2.487 11.954", "W 3.489 5.016 11.960", "V 2.647 7.554 11.951", "W 6.237 5.028 11.978", "W 3.539 -2.473 11.981"]}, "run_times": ["r²SCAN relaxation of the perfect crystal, in the DFT code (1 atoms): 11 s on 8 vCPUs (AMD EPYC).", "r²SCAN relaxation and single point of the perfect alloy, in the DFT code, 3 runs (72 atoms): 1,177 to 4,240 s each on 16 vCPUs (AMD EPYC, Intel Xeon).", "r²SCAN relaxation and single point of the alloy, slipped on one plane, in the DFT code, 18 runs (72 atoms): 629 to 3,073 s each on 16 vCPUs (AMD EPYC, Intel Xeon).", "PBEsol search for the perfect crystal's volume, in the DFT code (1 atoms): 5 s on 8 vCPUs (AMD EPYC).", "PBEsol single points on r²SCAN's structures, in the DFT code, 7 runs (72 atoms): 230 to 605 s each on 16 vCPUs (AMD EPYC, AMD EPYC 9755, Intel Xeon, Intel Xeon 6975P-C).", "RPBE search for the perfect crystal's volume, in the DFT code (1 atoms): 5 s on 8 vCPUs (AMD EPYC).", "RPBE single points on r²SCAN's structures, in the DFT code, 7 runs (72 atoms): 245 to 543 s each on 16 vCPUs (AMD EPYC, Intel Xeon, Intel Xeon Platinum 8488C)."]}